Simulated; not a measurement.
{"material": "C2/c BiVO₄(010) on P-3m1 Ge₂Sb₂Te₅(0001)", "family": "junctions of semiconductors and insulators", "design": {"substrate": "Ge2Sb2Te5", "film": "BiVO4", "fit": 1}, "method": "One abrupt interface between two stoichiometric slabs in vacuum, at 0 K, with the film strained to the substrate. Indices are on the axes of each space group's standard setting. Each crystal was relaxed beforehand in r²SCAN+rVV10 in VASP. The learned potential PET-MAD ranked its faces and endings, and with D3 chose the arrangement, and but for magnetic metals and some other magnets set the film's thinning and inner displacements and each slab's far face, which DFT holds as they are. r²SCAN+rVV10 in our DFT code (PAW, 480 eV, dipole correction) relaxed up to 6 Å on each side of the interface, and the same atoms of each slab alone, for up to three pairs of endings. The values are those of the pair with the highest work of separation less the cost of its two cuts, which is the potential's less what the bare slabs gain in DFT. Band edges are those of the unstrained bulk crystals in HSE06, plus any spin–orbit shift, lined up by the atoms' potentials in each slab's middle, and followed to the interface along any field there. The spin–orbit shifts of Ge₂Sb₂Te₅ and BiVO₄ are HSE06's own, on that build. They're how far the whole zone's edges move, against the mean potential, when the coupling is turned on.", "check_against_measurements": {"summary": "The valence offsets were compared with published measurements on 103 pairs, whatever face was measured, and the conduction offsets on 40, many of them derived from measured gaps. They were 0.91 and 0.93 eV off (root mean square). Half of the valence offsets were within 0.38 eV, but 19 missed by over 1 eV, and the worst by 3.9 eV. Sorted afterwards, those with a face that is said to be made neutral by a partly filled plane, or with a warning of a field, did no better than predicting no change, and those with a gap of over 6 eV were about 1.2 eV off. The work and the dipole are unchecked. About a fifth of the library was added after this comparison: most of its magnets, ordered alloys and semimetals, every crystal of over 24 atoms, and those with Pr, Nd or a noble gas.", "properties": {"valence offset": {"bar": "missed, with a mean error in a change of 0.92 eV, against a bar of 0.35 and 1.76 for predicting no change", "least_change_taken_as_resolved": "0.95 eV"}, "conduction offset": {"bar": "missed, with a mean error in a change of 0.70 eV, against a bar of 0.35 and 1.42 for predicting no change", "least_change_taken_as_resolved": "0.95 eV"}}}, "known_limit": "Our DFT code often warns that a k-mesh, which is shifted off Γ, lacks the crystal's symmetry. For 107 bulk crystals with that warning, the HSE06 gaps were within 0.1 eV of VASP's. Its effect on the slabs is untested.", "warnings": ["Ge₂Sb₂Te₅ is a small ordered cell, which stands for a crystal whose mixed atoms are usually disordered. Its gap and band edges may differ from a random one's by a few tenths of an eV.", "Nothing tests how far the two crystals would react in time, or whether this interface could be grown. Other faces, endings or oxygen contents can give very different values."], "caution": "Some of these results are doubtful; see the notes after them.", "substrate": {"formula": "Ge2Sb2Te5", "space_group": "P-3m1", "lattice_lengths_A": [4.243, 4.243, 17.33], "face": "(0001)", "cells_in_the_ending": 1, "outer_planes_before_relaxing": "Te, Sb at 1.7 Å", "on_the_relaxed_bare_face": "each element's outermost atom lies at a depth of 0.0 Å for Te, 1.7 Å for Sb and 5.4 Å for Ge", "hse06_gap_eV": 0.3, "r2scan_rvv10_gap_without_spin_orbit_coupling_eV": 0.37, "spin_orbit_coupling_included": true, "bare_ionisation_energy_eV": 4.65, "bare_electron_affinity_eV": 4.34}, "film": {"formula": "BiVO4", "space_group": "C2/c", "lattice_lengths_A": [7.231, 11.564, 5.11], "face": "(010)", "cells_in_the_ending": 1, "outer_planes_before_relaxing": "O₂, BiV at 0.9 Å, O₂ at 1.8 Å, O₂ at 2.9 Å", "on_the_relaxed_bare_face": "each element's outermost atom lies at a depth of 0.0 Å for O, 1.0 Å for V and 1.0 Å for Bi", "note": "The lattice lengths are the unstrained crystal's, and the bare levels the strained film's.", "hse06_gap_eV": 3.01, "r2scan_rvv10_gap_without_spin_orbit_coupling_eV": 2.34, "spin_orbit_coupling_included": true, "bare_ionisation_energy_eV": 7.91, "bare_electron_affinity_eV": 4.9}, "fit": "3 cells of BiVO₄(010) on 5 of Ge₂Sb₂Te₅(0001), with [102] along [1-100], in 78.0 Å² and 234 atoms; the film is strained by +1.6% and −2.2% in the plane and +0.5% along its normal", "values": {"valence_offset_eV": -2.78, "conduction_offset_eV": -0.08, "work_of_separation_J_per_m2": 0.33, "shortest_distance_across_A": 3.11, "interface_dipole_eV": 0.48, "alignment": "between types I and II, as the two conduction edges are nearly level"}, "standard_errors": {"valence_offset_eV": 0.2, "conduction_offset_eV": 0.2, "interface_dipole_eV": 0.2}, "definitions": {"valence_offset_eV": "The film's valence edge less the substrate's.", "conduction_offset_eV": "The film's conduction edge less the substrate's.", "work_of_separation_J_per_m2": "The energy to part the interface into two relaxed slabs, with the film still strained.", "shortest_distance_across_A": "The shortest distance between an atom of the substrate and one of the film.", "interface_dipole_eV": "How far joining raises the film's levels against the substrate's, from where a common vacuum level puts them.", "standard_errors": "Rough allowances for tied endings, a field in a slab, charge in r²SCAN's bands or a semimetal's gap on the k-mesh. They aren't statistical, and leave out the method's own error."}, "search": ["the learned potential PET-MAD, with D3's dispersion, relaxed 32 placings of 2 pairs of endings, and has a work of separation of 0.36 J/m² for this one", "Ge₂Sb₂Te₅ ends, before relaxing and in one cell of its face, in Te, Sb at 1.7 Å", "BiVO₄ ends, before relaxing and in one cell of its face, in O₂, BiV at 0.9 Å, O₂ at 1.8 Å, O₂ at 2.9 Å"], "other_endings": ["in the same DFT with BiVO₄ ending in another arrangement of the same planes, which ranks 0.07 J/m² behind: valence offset −2.70 eV, conduction offset +0.00 eV, dipole +0.49 eV and work of separation 0.33 J/m², with a bare ionisation energy of 7.84 eV for BiVO₄ and O–Te nearest across (its joined cell's furthest atom, of O, moved 0.32 Å)"], "bonding": "shortest distance across 3.11 Å (O–Te, the film's atom first); contacts within 1.17 times their covalent radii and 0.7 Å of both atoms' shortest: none", "structure": {"cell_A": [[0.0, 7.35, 0.0], [-10.608, -3.675, 0.0], [0.0, 0.0, 71.68]], "symbols": "Te Sb Te Ge Te Ge Te Sb Te Te Sb Te Ge Te Ge Te Sb Te Te Sb Te Ge Te Ge Te Sb Te Te Sb Te Ge Te Ge Te Sb Te Te Sb Te Ge Te Ge Te Sb Te Te Sb Te Ge Te Ge Te Sb Te Te Sb Te Ge Te Ge Te Sb Te Te Sb Te Ge Te Ge Te Sb Te Te Sb Te Ge Te Ge Te Sb Te Te Sb Te Ge Te Ge Te Sb Te O O V Bi O O O O Bi V O O O O V Bi O O O O Bi V O O O O V Bi O O O O Bi V O O O O V Bi O O O O Bi V O O O O V Bi O O O O Bi V O O O O V Bi O O O O Bi V O O O O V Bi O O O O Bi V O O O O V Bi O O O O Bi V O O O O V Bi O O O O Bi V O O O O V Bi O O O O Bi V O O O O V Bi O O O O Bi V O O O O V Bi O O O O Bi V O O", "substrate_atoms": 90, "positions_from_the_learned_potential_A": [[-6.36, 1.23, 7.77], [-8.48, 0.0, 9.48], [-8.48, 2.45, 11.49], [-6.36, 1.22, 13.15], [-8.49, -0.0, 14.87], [-8.49, 2.45, 16.59], [-6.36, 1.22, 18.25], [-8.49, -0.0, 20.28], [-8.49, 2.45, 21.98], [-6.36, 1.22, 25.09], [-8.49, -0.0, 26.79], [-8.49, 2.45, 28.82], [-6.36, 1.22, 30.48], [-8.49, -0.0, 32.2], [-8.49, 2.45, 33.92], [-6.38, 1.26, 35.57], [-8.49, 0.02, 37.64], [-8.48, 2.46, 39.3], [-2.12, 1.23, 7.77], [-4.24, 0.0, 9.48], [-4.24, 2.45, 11.49], [-2.12, 1.22, 13.15], [-4.24, -0.0, 14.87], [-4.24, 2.45, 16.59], [-2.12, 1.22, 18.25], [-4.24, -0.0, 20.28], [-4.24, 2.45, 21.98], [-2.12, 1.22, 25.09], [-4.24, -0.0, 26.79], [-4.24, 2.45, 28.82], [-2.12, 1.22, 30.48], [-4.24, -0.0, 32.2], [-4.24, 2.45, 33.92], [-2.11, 1.21, 35.54], [-4.25, -0.0, 37.61], [-4.23, 2.47, 39.25], [-4.24, 4.9, 7.77], [-6.36, 3.68, 9.48], [-6.36, -1.22, 11.49], [-4.24, 4.9, 13.15], [-6.36, 3.67, 14.87], [-6.36, -1.22, 16.59], [-4.24, 4.9, 18.25], [-6.36, 3.67, 20.28], [-6.36, -1.22, 21.98], [-4.24, 4.9, 25.09], [-6.36, 3.67, 26.79], [-6.36, -1.22, 28.82], [-4.24, 4.9, 30.48], [-6.36, 3.67, 32.2], [-6.36, -1.22, 33.92], [-4.24, 4.89, 35.56], [-6.37, 3.67, 37.6], [-6.36, -1.16, 39.31], [-8.48, -2.45, 7.77], [-10.6, -3.67, 9.48], [-10.61, -1.22, 11.49], [-8.49, -2.45, 13.15], [0.0, 0.0, 14.87], [0.0, 2.45, 16.59], [-8.49, -2.45, 18.25], [0.0, 0.0, 20.28], [0.0, 2.45, 21.98], [-8.49, -2.45, 25.09], [0.0, 0.0, 26.79], [0.0, 2.45, 28.82], [-8.49, -2.45, 30.48], [0.0, 0.0, 32.2], [0.0, 2.45, 33.92], [-8.51, -2.46, 35.57], [-10.6, -3.65, 37.59], [-10.61, -1.25, 39.3], [-10.6, 1.23, 7.77], [-2.12, 3.68, 9.48], [-2.12, 6.13, 11.49], [0.0, 4.9, 13.15], [-2.12, 3.67, 14.87], [-2.12, 6.12, 16.59], [0.0, 4.9, 18.25], [-2.12, 3.67, 20.28], [-2.12, 6.12, 21.98], [0.0, 4.9, 25.09], [-2.12, 3.67, 26.79], [-2.12, 6.12, 28.82], [0.0, 4.9, 30.48], [-2.12, 3.67, 32.2], [-2.12, 6.12, 33.92], [-10.6, 1.22, 35.54], [-2.15, 3.69, 37.57], [-2.19, 6.09, 39.27], [-6.09, -0.91, 63.91], [-3.44, 5.91, 63.9], [-4.78, -1.18, 62.94], [-4.79, 2.49, 62.92], [-5.11, 4.63, 62.07], [-4.46, 0.36, 62.07], [-6.17, 2.15, 61.1], [-6.91, -0.83, 61.1], [-6.54, 4.34, 60.22], [-6.54, 0.66, 60.24], [-5.22, 0.27, 59.27], [-7.87, 1.06, 59.27], [-6.12, 2.89, 58.16], [-6.97, -1.56, 58.16], [-4.78, 2.5, 57.19], [-4.78, -1.17, 57.2], [-5.16, 1.04, 56.3], [-7.93, 0.27, 56.3], [-6.16, -1.56, 55.27], [-3.39, -0.79, 55.27], [-6.55, 0.66, 54.37], [-6.54, 4.34, 54.38], [-5.2, 3.95, 53.41], [-4.35, 1.05, 53.41], [-6.12, -0.79, 52.35], [-3.43, 5.79, 52.35], [-4.78, -1.18, 51.38], [-4.78, 2.5, 51.39], [-5.16, 4.72, 50.49], [-4.39, 0.27, 50.49], [-6.16, 2.11, 49.46], [-6.93, -0.79, 49.46], [-6.55, 4.33, 48.56], [-6.54, 0.66, 48.57], [-5.2, 0.28, 47.6], [-7.89, 1.05, 47.6], [-6.1, 2.89, 46.47], [-6.98, -1.57, 46.48], [-4.78, 2.5, 45.5], [-4.78, -1.18, 45.6], [-5.15, 0.99, 44.66], [-7.96, 0.31, 44.65], [-6.21, -1.47, 43.68], [-3.29, -0.88, 43.7], [-6.55, 0.64, 42.87], [-6.54, 4.34, 42.83], [-5.21, 4.08, 41.85], [-4.35, 0.85, 41.86], [-2.56, 2.76, 63.91], [-10.52, -1.44, 63.9], [-1.24, 2.5, 62.94], [-1.25, 6.17, 62.92], [-1.57, 0.95, 62.07], [-0.92, 4.03, 62.07], [-2.64, 5.83, 61.1], [-3.38, 2.84, 61.1], [-3.01, 0.66, 60.22], [-3.01, 4.33, 60.24], [-1.68, 3.94, 59.27], [-4.34, 4.73, 59.27], [-2.59, -0.79, 58.16], [-3.43, 2.11, 58.16], [-1.24, 6.17, 57.19], [-1.24, 2.5, 57.2], [-1.62, 4.72, 56.3], [-4.39, 3.95, 56.3], [-2.62, 2.11, 55.27], [-10.46, -0.79, 55.27], [-3.01, 4.33, 54.37], [-3.01, 0.66, 54.38], [-1.66, 0.28, 53.41], [-0.81, 4.72, 53.41], [-2.59, 2.89, 52.35], [-10.5, -1.56, 52.35], [-1.24, 2.5, 51.38], [-1.24, 6.18, 51.39], [-1.62, 1.04, 50.49], [-0.86, 3.95, 50.49], [-2.62, 5.79, 49.46], [-3.39, 2.88, 49.46], [-3.01, 0.66, 48.56], [-3.01, 4.34, 48.57], [-1.66, 3.95, 47.6], [-4.35, 4.72, 47.6], [-2.57, -0.78, 46.48], [-3.45, 2.1, 46.48], [-1.24, 6.17, 45.51], [-1.24, 2.49, 45.59], [-1.59, 4.66, 44.65], [-4.4, 4.01, 44.65], [-2.73, 2.18, 43.71], [-10.43, -0.88, 43.68], [-3.01, 4.34, 42.88], [-3.01, 0.65, 42.84], [-1.68, 0.45, 41.85], [-0.77, 4.62, 41.83], [-9.63, 2.76, 63.91], [-6.98, 2.23, 63.9], [-8.31, 2.5, 62.94], [-8.32, -1.18, 62.92], [-8.64, 0.95, 62.07], [-7.99, 4.03, 62.07], [-9.71, -1.52, 61.1], [-10.45, 2.84, 61.1], [-10.08, 0.66, 60.22], [-10.08, -3.02, 60.24], [-8.75, 3.94, 59.27], [-0.8, 1.06, 59.27], [-9.66, -0.79, 58.16], [-10.5, 2.11, 58.16], [-8.31, -1.18, 57.19], [-8.31, 2.5, 57.2], [-8.7, -2.63, 56.3], [-0.86, 0.27, 56.3], [-9.69, 2.11, 55.27], [-6.93, 2.88, 55.27], [-10.08, -3.02, 54.37], [-10.08, 0.66, 54.38], [-8.73, 0.28, 53.41], [-7.89, -2.63, 53.41], [-9.66, 2.89, 52.35], [-6.97, 2.11, 52.35], [-8.31, 2.5, 51.38], [-8.31, -1.17, 51.39], [-8.7, 1.04, 50.49], [-7.93, 3.95, 50.49], [-9.69, -1.56, 49.46], [-10.46, 2.88, 49.46], [-10.08, 0.66, 48.56], [-10.08, -3.01, 48.57], [-8.73, 3.95, 47.6], [-0.81, 1.05, 47.6], [-9.65, -0.78, 46.48], [-10.51, 2.11, 46.47], [-8.31, -1.18, 45.53], [-8.31, 2.5, 45.58], [-8.67, -2.67, 44.65], [-0.86, 0.32, 44.64], [-9.73, 2.19, 43.67], [-6.85, 2.81, 43.69], [-10.08, -3.0, 42.86], [-10.07, 0.65, 42.82], [-8.76, 0.33, 41.84], [-7.86, 4.61, 41.85]], "relaxed_positions_A": [[-6.36, 1.23, 7.77], [-8.48, 0.0, 9.48], [-8.48, 2.45, 11.49], [-6.36, 1.22, 13.15], [-8.49, 0.0, 14.87], [-8.49, 2.45, 16.59], [-6.36, 1.22, 18.25], [-8.49, 0.0, 20.28], [-8.49, 2.45, 21.98], [-6.36, 1.22, 25.09], [-8.49, 0.0, 26.79], [-8.49, 2.45, 28.82], [-6.36, 1.22, 30.48], [-8.49, 0.0, 32.2], [-8.49, 2.45, 33.92], [-6.39, 1.26, 35.6], [-8.49, 0.03, 37.66], [-8.49, 2.48, 39.33], [-2.12, 1.23, 7.77], [-4.24, 0.0, 9.48], [-4.24, 2.45, 11.49], [-2.12, 1.22, 13.15], [-4.24, 0.0, 14.87], [-4.24, 2.45, 16.59], [-2.12, 1.22, 18.25], [-4.24, 0.0, 20.28], [-4.24, 2.45, 21.98], [-2.12, 1.22, 25.09], [-4.24, 0.0, 26.79], [-4.24, 2.45, 28.82], [-2.12, 1.22, 30.48], [-4.24, 0.0, 32.2], [-4.24, 2.45, 33.92], [-2.11, 1.22, 35.57], [-4.24, 0.01, 37.62], [-4.22, 2.49, 39.26], [-4.24, 4.9, 7.77], [-6.36, 3.68, 9.48], [-6.36, -1.22, 11.49], [-4.24, 4.9, 13.15], [-6.36, 3.67, 14.87], [-6.36, -1.22, 16.59], [-4.24, 4.9, 18.25], [-6.36, 3.67, 20.28], [-6.36, -1.22, 21.98], [-4.24, 4.9, 25.09], [-6.36, 3.67, 26.79], [-6.36, -1.22, 28.82], [-4.24, 4.9, 30.48], [-6.36, 3.67, 32.2], [-6.36, -1.22, 33.92], [-4.25, 4.9, 35.59], [-6.37, 3.69, 37.6], [-6.35, -1.14, 39.33], [-8.48, -2.45, 7.77], [-10.6, -3.67, 9.48], [-10.61, -1.22, 11.49], [-8.49, -2.45, 13.15], [0.0, 0.0, 14.87], [0.0, 2.45, 16.59], [-8.49, -2.45, 18.25], [0.0, 0.0, 20.28], [0.0, 2.45, 21.98], [-8.49, -2.45, 25.09], [0.0, 0.0, 26.79], [0.0, 2.45, 28.82], [-8.49, -2.45, 30.48], [0.0, 0.0, 32.2], [0.0, 2.45, 33.92], [-8.5, -2.44, 35.61], [-10.61, -3.64, 37.6], [-10.62, -1.24, 39.32], [-10.6, 1.23, 7.77], [-2.12, 3.68, 9.48], [-2.12, 6.13, 11.49], [0.0, 4.9, 13.15], [-2.12, 3.67, 14.87], [-2.12, 6.12, 16.59], [0.0, 4.9, 18.25], [-2.12, 3.67, 20.28], [-2.12, 6.12, 21.98], [0.0, 4.9, 25.09], [-2.12, 3.67, 26.79], [-2.12, 6.12, 28.82], [0.0, 4.9, 30.48], [-2.12, 3.67, 32.2], [-2.12, 6.12, 33.92], [-10.6, 1.24, 35.56], [-2.14, 3.7, 37.57], [-2.18, 6.1, 39.28], [-6.09, -0.92, 63.92], [-3.44, 5.9, 63.91], [-4.78, -1.19, 62.95], [-4.79, 2.49, 62.93], [-5.1, 4.62, 62.08], [-4.46, 0.35, 62.08], [-6.17, 2.15, 61.11], [-6.91, -0.84, 61.11], [-6.54, 4.33, 60.23], [-6.54, 0.65, 60.25], [-5.22, 0.26, 59.28], [-7.87, 1.05, 59.28], [-6.12, 2.88, 58.17], [-6.97, -1.57, 58.17], [-4.78, 2.49, 57.2], [-4.78, -1.18, 57.22], [-5.16, 1.04, 56.31], [-7.93, 0.27, 56.31], [-6.16, -1.57, 55.29], [-3.39, -0.8, 55.29], [-6.54, 0.65, 54.38], [-6.54, 4.33, 54.39], [-5.2, 3.95, 53.42], [-4.35, 1.04, 53.43], [-6.12, -0.79, 52.36], [-3.43, 5.78, 52.36], [-4.78, -1.18, 51.39], [-4.78, 2.5, 51.4], [-5.16, 4.71, 50.5], [-4.39, 0.27, 50.5], [-6.16, 2.11, 49.47], [-6.93, -0.8, 49.47], [-6.54, 4.33, 48.57], [-6.54, 0.66, 48.58], [-5.2, 0.27, 47.61], [-7.89, 1.04, 47.61], [-6.09, 2.89, 46.48], [-6.98, -1.57, 46.5], [-4.77, 2.49, 45.51], [-4.77, -1.18, 45.57], [-5.15, 0.99, 44.66], [-7.96, 0.31, 44.66], [-6.21, -1.46, 43.71], [-3.29, -0.9, 43.73], [-6.55, 0.63, 42.84], [-6.54, 4.34, 42.85], [-5.21, 4.09, 41.88], [-4.34, 0.85, 41.9], [-2.56, 2.76, 63.92], [-10.51, -1.45, 63.91], [-1.24, 2.49, 62.95], [-1.25, 6.16, 62.93], [-1.57, 0.95, 62.08], [-0.92, 4.03, 62.08], [-2.64, 5.82, 61.11], [-3.38, 2.83, 61.11], [-3.01, 0.66, 60.23], [-3.01, 4.33, 60.25], [-1.68, 3.94, 59.28], [-4.33, 4.73, 59.28], [-2.59, -0.79, 58.17], [-3.43, 2.11, 58.17], [-1.24, 6.17, 57.2], [-1.24, 2.5, 57.22], [-1.62, 4.71, 56.31], [-4.39, 3.94, 56.31], [-2.62, 2.11, 55.29], [-10.46, -0.8, 55.29], [-3.01, 4.33, 54.38], [-3.01, 0.66, 54.39], [-1.66, 0.27, 53.42], [-0.81, 4.72, 53.43], [-2.59, 2.88, 52.36], [-10.5, -1.57, 52.36], [-1.24, 2.49, 51.39], [-1.24, 6.17, 51.4], [-1.62, 1.04, 50.5], [-0.85, 3.94, 50.5], [-2.62, 5.78, 49.47], [-3.39, 2.88, 49.47], [-3.01, 0.65, 48.57], [-3.01, 4.33, 48.58], [-1.66, 3.95, 47.61], [-4.35, 4.72, 47.61], [-2.56, -0.79, 46.5], [-3.46, 2.1, 46.49], [-1.24, 6.17, 45.52], [-1.24, 2.49, 45.56], [-1.59, 4.66, 44.66], [-4.41, 4.01, 44.66], [-2.73, 2.2, 43.73], [-10.43, -0.9, 43.7], [-3.0, 4.34, 42.86], [-3.01, 0.65, 42.87], [-1.68, 0.45, 41.89], [-0.78, 4.62, 41.88], [-9.63, 2.76, 63.92], [-6.98, 2.22, 63.91], [-8.31, 2.49, 62.95], [-8.32, -1.19, 62.93], [-8.64, 0.95, 62.08], [-7.99, 4.03, 62.08], [-9.71, -1.53, 61.11], [-10.45, 2.83, 61.11], [-10.08, 0.66, 60.23], [-10.08, -3.02, 60.25], [-8.75, 3.94, 59.28], [-0.8, 1.05, 59.28], [-9.66, -0.79, 58.17], [-10.5, 2.11, 58.17], [-8.31, -1.18, 57.2], [-8.31, 2.5, 57.22], [-8.7, -2.64, 56.31], [-0.85, 0.27, 56.31], [-9.69, 2.11, 55.29], [-6.93, 2.88, 55.29], [-10.08, -3.02, 54.38], [-10.08, 0.66, 54.39], [-8.73, 0.27, 53.42], [-7.89, -2.63, 53.43], [-9.66, 2.88, 52.36], [-6.97, 2.11, 52.36], [-8.31, 2.49, 51.39], [-8.31, -1.18, 51.4], [-8.7, 1.04, 50.5], [-7.93, 3.94, 50.5], [-9.69, -1.57, 49.47], [-10.46, 2.88, 49.47], [-10.08, 0.65, 48.57], [-10.08, -3.02, 48.58], [-8.73, 3.95, 47.61], [-0.81, 1.04, 47.61], [-9.64, -0.79, 46.5], [-10.52, 2.1, 46.49], [-8.31, -1.18, 45.53], [-8.31, 2.5, 45.54], [-8.67, -2.67, 44.66], [-0.86, 0.32, 44.66], [-9.73, 2.2, 43.69], [-6.86, 2.8, 43.7], [-10.07, -3.0, 42.83], [-10.08, 0.65, 42.85], [-8.77, 0.33, 41.89], [-7.86, 4.63, 41.89]], "largest_force_eV_per_A": 0.013}, "notes_on_the_results": {"warnings": ["Spin–orbit coupling may close or invert Ge₂Sb₂Te₅'s gap, so its edges may be out by a few tenths of an eV.", "In r²SCAN's narrower gaps the two crystals' bands overlap, so charge that passes between them may make the offsets too small.", "The comparison with measurements had no search of the whole zone, and took every spin–orbit shift from r²SCAN, so it doesn't test how the edges of Ge₂Sb₂Te₅ and BiVO₄ are found here."]}, "run_times": ["structure search with the learned potential PET-MAD and D3 (234 atoms): 714 s on 16 vCPUs (AMD EPYC).", "r²SCAN+rVV10 potentials and edges of a bulk crystal in our DFT code, 2 runs (9 to 12 atoms): 7 to 9 s each on 16 vCPUs (AMD EPYC).", "HSE06 band edges of a bulk crystal in our DFT code, 2 runs (9 to 12 atoms): 14 to 17 s each on 16 vCPUs (AMD EPYC).", "r²SCAN+rVV10 relaxation of a slab in our DFT code, 5 runs (90 to 234 atoms): 66 to 1,233 s each on 16 vCPUs (Intel Xeon).", "r²SCAN+rVV10 single point of a slab in our DFT code, 5 runs (90 to 234 atoms): 92 to 1,000 s each on 16 vCPUs (AMD EPYC, Intel Xeon).", "HSE06 band edges of Ge₂Sb₂Te₅, at listed points and over the zone, in our DFT code (9 atoms): 21 s on 16 vCPUs (Intel Xeon).", "HSE06 band edges of Ge₂Sb₂Te₅ over the zone, without and with spin–orbit coupling, each started from r²SCAN, in our DFT code (9 atoms): 351 s on 16 vCPUs (Intel Xeon).", "HSE06 band edges of BiVO₄, at listed points and over the zone, in our DFT code (12 atoms): 19 s on 16 vCPUs (AMD EPYC).", "HSE06 band edges of BiVO₄ over the zone, without and with spin–orbit coupling, each started from r²SCAN, in our DFT code (12 atoms): 292 s on 16 vCPUs (Intel Xeon)."]}